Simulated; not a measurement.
{"formula": "AuCr4Se8", "space_group": "F-43m", "property": "Bader charges", "method": {"name": "r²SCAN, with Bader's analysis of the density", "program": "our DFT code", "known_error": "In our tests on over 100 crystals, our DFT code's and VASP's mean charges of an element differed by 0.01 e in the median, and by about 0.3 e at most, in perchlorates, where our DFT code's match a calculation with all the electrons."}, "notes": ["Sites are numbered by element in the order of the structure's list, and are given only where an element's atoms differ by 0.05 e or more.", "A Bader charge is not an oxidation state: in a salt it's usually smaller, and in an alloy it also counts how the atoms share the space.", "Our own script averages the atoms' charges, and gives any maximum of the density on a bond between two like atoms of a non-metal or metalloid to those atoms.", "Electrons between the atoms, as in an electride, count as an atom's unless the density has a maximum there.", "The values leave out spin–orbit coupling.", "The remaining notes are on the crystal's structure and ground state.", "Without a U, r²SCAN can turn an insulating sulfide or selenide with moments into a metal, as r²SCAN did GaV₄S₈ in our tests, though most such metals had no gap in HSE06 either.", "r²SCAN can give a metal moments that are too large, or that the real one lacks, and can choose the wrong order."], "structure": {"cell": {"a": 10.429}, "sites": [["Au", "4a", 0, 0, 0], ["Cr", "16e", 0.3817, 0.3817, 0.3817], ["Se", "16e", 0.1383, 0.1383, 0.1383], ["Se", "16e", 0.6198, 0.6198, 0.6198]], "relaxed_in": "r²SCAN", "starting_structure": "a guess, made by putting other elements into a known structure and scaling its cell"}, "values": {"mean_charges_e": {"Au": 0.12, "Cr": 1.22, "Se": -0.63}, "charges_of_unlike_sites_e": {"Se1": -0.57, "Se2": -0.68}, "mean_basin_volumes_Å3": {"Au": 25.0, "Cr": 10.6, "Se": 27.0}}, "ground_state": {"method": "r²SCAN", "program": "our DFT code", "energy_above_hull_meV_per_atom": 46, "magnetic_order": "ferromagnetic"}, "run_times": {"this_property": ["Our DFT code, r²SCAN single point with Bader charges (13 atoms, 7×7×7 k-mesh, spin-polarised): 3.3 min on 4 vCPUs (Intel Xeon)."]}}